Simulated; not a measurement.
{"material": "I4₁/amd YSi₂(001) on P2₁/m ZrSe₃(001)", "family": "metals on semiconductors and insulators", "design": {"substrate": "ZrSe3", "film": "YSi2", "fit": 1}, "method": "One abrupt interface between two stoichiometric slabs in vacuum, at 0 K, with the film strained to the substrate. Indices are on the axes of each space group's standard setting. Each crystal was relaxed beforehand in r²SCAN+rVV10 in VASP. The learned potential PET-MAD ranked its faces and endings, and with D3 chose the arrangement, and but for magnetic metals and some other magnets set the film's thinning and inner displacements and each slab's far face, which DFT holds as they are. r²SCAN+rVV10 in our DFT code (PAW, 480 eV, dipole correction) relaxed up to 6 Å on each side of the interface, and the same atoms of each slab alone, for up to three pairs of endings. The values are those of the pair with the highest work of separation less the cost of its two cuts, which is the potential's less what the bare slabs gain in DFT. Band edges are those of the unstrained bulk crystals in HSE06, plus any spin–orbit shift from r²SCAN in VASP, lined up by the atoms' potentials in each slab's middle, and followed to the interface along any field there.", "check_against_measurements": {"summary": "The barriers were compared with published measurements on 249 pairs, whatever face was measured and with a pair's two barriers related by its measured gap, and were 0.45 eV off for electrons and 0.53 for holes (root mean square), with the largest misses on wide gaps. Their differences between two substrates under one metal beat predicting none, though for electrons only narrowly without the gaps of over 5 eV, but those between two metals on one substrate didn't: they were 0.44 eV off against 0.38, though 70% of those measured at 0.2 eV or more had the right sign. The works were compared with those of 62 pairs, mostly from liquid drops on ceramics or glass and then raised by 28% (the median by which the solid metals' calculated surface energies exceed their liquids' measured surface tensions), and were 0.76 J/m² too high on average, most of all on nitrides, SiC and diamond, and their differences were worse than predicting none (1.04 against 0.54 J/m²). The dipole is unchecked. Where two metals' barriers were calculated to differ by 0.65 eV or more, the measured difference was typically a third of that, so a ranking of metals is the calculation's, and may not hold in real contacts. The 25 electron barriers that were calculated at 0.6 eV or less, with 1.5 eV or more for holes, were 0.5 eV too low on average. About a fifth of the library was added after this comparison: most of its magnets, ordered alloys and semimetals, every crystal of over 24 atoms, and those with Pr, Nd or a noble gas. Eleven electron barriers with those metals, seven of them Cr's, were then 0.77 eV off, or 0.43 without Cr on BN, which was 2.2 eV too low. Three more were stopped unfinished.", "properties": {"electron barrier": {"bar": "missed, with an error in a change of substrate of 0.63 eV, against a bar of 0.40 and 1.31 for predicting no change", "least_change_taken_as_resolved": "0.65 eV"}, "hole barrier": {"bar": "missed, with an error in a change of substrate of 0.80 eV, against a bar of 0.40 and 1.71 for predicting no change", "least_change_taken_as_resolved": "0.8 eV"}}, "failed": {"a barrier's change between two metals on one substrate": "an error of 0.44 eV, against a bar of 0.40 and 0.38 for predicting no change", "work of separation": "an error in a change of 1.04 J/m², against a bar of 0.45 and 0.54 for predicting no change"}}, "known_limit": "Against measurements of liquid metals on crystals with a gap, this method's works of separation did worse than predicting no change. They are those of ideal, clean faces, and can be many times the measured ones, above all on diamond, SiC and nitrides.", "warnings": ["Nothing tests how far the two crystals would react in time, or whether this interface could be grown. Other faces, endings or oxygen contents can give very different values."], "caution": "Some of these results are doubtful; see the notes after them.", "substrate": {"formula": "ZrSe3", "space_group": "P2_1/m", "lattice_lengths_A": [5.418, 3.761, 9.544], "face": "(001)", "cells_in_the_ending": 1, "outer_planes_before_relaxing": "Se₂, Zr at 1.7 Å, Se at 2.6 Å", "on_the_relaxed_bare_face": "each element's outermost atom lies at a depth of 0.0 Å for Se and 1.6 Å for Zr", "hse06_gap_eV": 0.95, "r2scan_rvv10_gap_without_spin_orbit_coupling_eV": 0.56, "spin_orbit_coupling_included": true, "bare_ionisation_energy_eV": 5.71, "bare_electron_affinity_eV": 4.76}, "film": {"formula": "YSi2", "space_group": "I4_1/amd", "lattice_lengths_A": [3.953, 3.953, 14.593], "face": "(001)", "cells_in_the_ending": 1, "outer_planes_before_relaxing": "Si, Y at 1.2 Å, Si at 2.4 Å", "on_the_relaxed_bare_face": "each element's outermost atom lies at a depth of 0.0 Å for Si and 1.1 Å for Y", "note": "The lattice lengths are the unstrained crystal's, and the bare levels the strained film's.", "bare_work_function_eV": 4.52}, "fit": "4 cells of YSi₂(001) on 3 of ZrSe₃(001), with [1-10] along [100], in 61.1 Å² and 120 atoms; the film is strained by +0.9% and −3.1% in the plane and +1.6% along its normal", "values": {"electron_barrier_eV": 0.16, "hole_barrier_eV": 0.79, "work_of_separation_J_per_m2": 0.58, "shortest_distance_across_A": 2.41, "interface_dipole_eV": -0.4}, "standard_errors": {"electron_barrier_eV": 0.2, "hole_barrier_eV": 0.2, "interface_dipole_eV": 0.2}, "definitions": {"electron_barrier_eV": "The substrate's conduction edge less the Fermi level.", "hole_barrier_eV": "The Fermi level less the substrate's valence edge.", "work_of_separation_J_per_m2": "The energy to part the interface into two relaxed slabs, with the film still strained.", "shortest_distance_across_A": "The shortest distance between an atom of the substrate and one of the film.", "interface_dipole_eV": "How far joining raises the film's levels against the substrate's, from where a common vacuum level puts them.", "standard_errors": "Rough allowances for tied endings, a field in a slab, charge in r²SCAN's bands or a semimetal's gap on the k-mesh. They aren't statistical, and leave out the method's own error."}, "search": ["the learned potential PET-MAD, with D3's dispersion, relaxed 32 placings, and has a work of separation of 0.59 J/m² for this one", "ZrSe₃ ends, before relaxing and in one cell of its face, in Se₂, Zr at 1.7 Å, Se at 2.6 Å", "YSi₂ ends, before relaxing and in one cell of its face, in Si, Y at 1.2 Å, Si at 2.4 Å"], "other_endings": [], "bonding": "shortest distance across 2.41 Å (Si–Se, the film's atom first); contacts within 1.17 times their covalent radii and 0.7 Å of both atoms' shortest: Si–Se 4.9 per nm² at 2.41–2.57 Å, Y–Se 4.9 per nm² at 3.14–3.62 Å", "structure": {"cell_A": [[0.0, 5.418, 0.0], [-11.283, 0.0, 0.0], [0.0, 0.0, 56.0]], "symbols": "Se Se Zr Se Se Zr Se Se Se Se Zr Se Se Zr Se Se Se Se Zr Se Se Zr Se Se Se Se Zr Se Se Zr Se Se Se Se Zr Se Se Zr Se Se Se Se Zr Se Se Zr Se Se Se Se Zr Se Se Zr Se Se Se Se Zr Se Se Zr Se Se Se Se Zr Se Se Zr Se Se Si Y Si Si Y Si Si Y Si Si Y Si Si Y Si Si Y Si Si Y Si Si Y Si Si Y Si Si Y Si Si Y Si Si Y Si Si Y Si Si Y Si Si Y Si Si Y Si", "substrate_atoms": 72, "positions_from_the_learned_potential_A": [[-6.58, 5.23, 7.61], [-6.59, 2.16, 7.63], [-4.7, 0.98, 9.25], [-4.7, 3.69, 10.24], [-6.58, 0.98, 11.23], [-6.58, 3.69, 12.22], [-4.7, 2.49, 13.82], [-4.7, 4.84, 13.88], [-6.58, 1.06, 17.06], [-6.58, 3.41, 17.12], [-4.7, 2.21, 18.72], [-4.7, 4.92, 19.69], [-6.58, 2.21, 20.71], [-6.58, 4.92, 21.68], [-4.7, 3.72, 23.29], [-4.7, 0.66, 23.34], [-6.58, 2.29, 26.52], [-6.58, 4.64, 26.58], [-4.7, 3.45, 28.19], [-4.72, 0.74, 29.21], [-6.58, 3.45, 30.17], [-6.58, 0.75, 31.22], [-4.66, 4.88, 32.79], [-4.68, 2.15, 32.7], [-2.82, 5.23, 7.61], [-2.83, 2.16, 7.63], [-0.94, 0.98, 9.25], [-0.94, 3.69, 10.24], [-2.82, 0.98, 11.23], [-2.82, 3.69, 12.22], [-0.94, 2.49, 13.82], [-0.94, 4.84, 13.88], [-2.82, 1.06, 17.06], [-2.82, 3.41, 17.12], [-0.94, 2.21, 18.72], [-0.94, 4.92, 19.69], [-2.82, 2.21, 20.71], [-2.82, 4.92, 21.68], [-0.94, 3.72, 23.29], [-0.94, 0.66, 23.34], [-2.82, 2.29, 26.52], [-2.82, 4.64, 26.58], [-0.94, 3.45, 28.19], [-0.93, 0.74, 29.2], [-2.82, 3.45, 30.14], [-2.83, 0.75, 31.17], [-0.94, 4.73, 32.62], [-0.95, 2.01, 32.82], [-10.34, 5.23, 7.61], [-10.35, 2.16, 7.63], [-8.47, 0.98, 9.25], [-8.46, 3.69, 10.24], [-10.34, 0.98, 11.23], [-10.34, 3.69, 12.22], [-8.46, 2.49, 13.82], [-8.46, 4.84, 13.88], [-10.34, 1.06, 17.06], [-10.34, 3.41, 17.12], [-8.46, 2.21, 18.72], [-8.46, 4.92, 19.69], [-10.34, 2.21, 20.71], [-10.34, 4.92, 21.68], [-8.46, 3.72, 23.29], [-8.46, 0.66, 23.34], [-10.34, 2.29, 26.52], [-10.34, 4.64, 26.58], [-8.46, 3.45, 28.19], [-8.45, 0.74, 29.21], [-10.34, 3.45, 30.15], [-10.33, 0.75, 31.18], [-8.48, 4.86, 32.78], [-8.48, 2.13, 32.73], [-5.27, 3.45, 48.39], [-2.44, 3.45, 47.28], [-5.26, 3.46, 46.1], [-3.85, 4.81, 44.83], [-3.85, 2.1, 43.63], [-3.85, 4.81, 42.5], [-2.45, 3.45, 41.21], [-5.26, 3.45, 40.08], [-2.42, 3.46, 38.86], [-3.81, 2.1, 37.56], [-3.84, 4.81, 36.31], [-3.95, 2.09, 35.17], [-10.91, 3.45, 48.39], [-8.08, 3.45, 47.28], [-10.91, 3.46, 46.1], [-9.49, 4.81, 44.83], [-9.49, 2.1, 43.63], [-9.49, 4.81, 42.5], [-8.09, 3.45, 41.21], [-10.92, 3.45, 40.08], [-8.12, 3.44, 38.89], [-9.54, 2.1, 37.58], [-9.52, 4.8, 36.38], [-9.4, 2.08, 35.2], [-8.09, 0.74, 48.39], [-5.26, 0.74, 47.28], [-8.09, 0.75, 46.1], [-6.67, 2.1, 44.83], [-6.67, 4.81, 43.63], [-6.67, 2.1, 42.5], [-5.27, 0.74, 41.21], [-8.09, 0.74, 40.08], [-5.22, 0.76, 38.88], [-6.67, 4.81, 37.67], [-6.67, 2.1, 36.51], [-6.7, 4.8, 35.35], [-2.44, 0.74, 48.39], [-10.9, 0.74, 47.28], [-2.44, 0.75, 46.1], [-1.03, 2.1, 44.83], [-1.03, 4.81, 43.63], [-1.03, 2.1, 42.5], [-10.91, 0.74, 41.21], [-2.44, 0.74, 40.08], [-10.94, 0.74, 38.86], [-1.04, 4.8, 37.52], [-1.04, 2.09, 36.15], [-1.02, 4.81, 35.11]], "relaxed_positions_A": [[-6.58, 5.23, 7.61], [-6.59, 2.16, 7.63], [-4.7, 0.98, 9.25], [-4.7, 3.69, 10.24], [-6.58, 0.98, 11.23], [-6.58, 3.69, 12.22], [-4.7, 2.49, 13.82], [-4.7, 4.84, 13.88], [-6.58, 1.06, 17.06], [-6.58, 3.41, 17.12], [-4.7, 2.21, 18.72], [-4.7, 4.92, 19.69], [-6.58, 2.21, 20.71], [-6.58, 4.92, 21.68], [-4.7, 3.72, 23.29], [-4.7, 0.66, 23.34], [-6.58, 2.29, 26.52], [-6.58, 4.64, 26.58], [-4.7, 3.45, 28.19], [-4.72, 0.74, 29.22], [-6.58, 3.44, 30.19], [-6.59, 0.72, 31.25], [-4.64, 4.88, 32.81], [-4.69, 2.19, 32.66], [-2.82, 5.23, 7.61], [-2.83, 2.16, 7.63], [-0.94, 0.98, 9.25], [-0.94, 3.69, 10.24], [-2.82, 0.98, 11.23], [-2.82, 3.69, 12.22], [-0.94, 2.49, 13.82], [-0.94, 4.84, 13.88], [-2.82, 1.06, 17.06], [-2.82, 3.41, 17.12], [-0.94, 2.21, 18.72], [-0.94, 4.92, 19.69], [-2.82, 2.21, 20.71], [-2.82, 4.92, 21.68], [-0.94, 3.72, 23.29], [-0.94, 0.66, 23.34], [-2.82, 2.29, 26.52], [-2.82, 4.64, 26.58], [-0.94, 3.45, 28.19], [-0.94, 0.74, 29.2], [-2.82, 3.44, 30.14], [-2.82, 0.75, 31.2], [-0.94, 4.67, 32.56], [-0.95, 2.0, 32.82], [-10.34, 5.23, 7.61], [-10.35, 2.16, 7.63], [-8.47, 0.98, 9.25], [-8.46, 3.69, 10.24], [-10.34, 0.98, 11.23], [-10.34, 3.69, 12.22], [-8.46, 2.49, 13.82], [-8.46, 4.84, 13.88], [-10.34, 1.06, 17.06], [-10.34, 3.41, 17.12], [-8.46, 2.21, 18.72], [-8.46, 4.92, 19.69], [-10.34, 2.21, 20.71], [-10.34, 4.92, 21.68], [-8.46, 3.72, 23.29], [-8.46, 0.66, 23.34], [-10.34, 2.29, 26.52], [-10.34, 4.64, 26.58], [-8.46, 3.45, 28.19], [-8.44, 0.74, 29.21], [-10.34, 3.44, 30.15], [-10.34, 0.75, 31.2], [-8.52, 4.86, 32.78], [-8.47, 2.15, 32.7], [-5.27, 3.45, 48.35], [-2.44, 3.46, 47.24], [-5.26, 3.46, 46.06], [-3.85, 4.81, 44.78], [-3.85, 2.1, 43.58], [-3.85, 4.81, 42.45], [-2.45, 3.45, 41.16], [-5.25, 3.45, 40.02], [-2.41, 3.46, 38.76], [-3.81, 2.11, 37.45], [-3.86, 4.83, 36.15], [-3.95, 2.1, 35.05], [-10.91, 3.45, 48.35], [-8.08, 3.46, 47.24], [-10.91, 3.46, 46.06], [-9.49, 4.81, 44.78], [-9.49, 2.1, 43.58], [-9.49, 4.81, 42.45], [-8.09, 3.45, 41.16], [-10.92, 3.45, 40.01], [-8.13, 3.44, 38.81], [-9.54, 2.08, 37.49], [-9.51, 4.79, 36.26], [-9.39, 2.06, 35.1], [-8.09, 0.74, 48.35], [-5.26, 0.75, 47.24], [-8.09, 0.75, 46.06], [-6.67, 2.1, 44.78], [-6.67, 4.81, 43.58], [-6.67, 2.1, 42.45], [-5.27, 0.74, 41.16], [-8.09, 0.74, 40.03], [-5.2, 0.76, 38.8], [-6.67, 4.81, 37.59], [-6.67, 2.1, 36.45], [-6.71, 4.82, 35.27], [-2.44, 0.74, 48.35], [-10.9, 0.75, 47.24], [-2.44, 0.75, 46.06], [-1.03, 2.1, 44.78], [-1.03, 4.81, 43.58], [-1.03, 2.1, 42.45], [-10.91, 0.74, 41.16], [-2.43, 0.75, 40.02], [-10.96, 0.73, 38.77], [-1.05, 4.81, 37.38], [-1.03, 2.1, 35.95], [-1.02, 4.83, 34.96]], "largest_force_eV_per_A": 0.073}, "notes_on_the_results": {"warnings": ["The Fermi level has reached r²SCAN's own conduction band, whose carriers hold it back, so the barriers are less sure. The edges are read just behind the relaxed atoms."]}, "run_times": ["structure search with the learned potential PET-MAD and D3 (120 atoms): 140 s on 16 vCPUs (AMD EPYC).", "r²SCAN+rVV10 potentials and edges of a bulk crystal in our DFT code (8 atoms): 10 s on 16 vCPUs (AMD EPYC).", "HSE06 band edges of a bulk crystal in our DFT code (8 atoms): 9 s on 16 vCPUs (AMD EPYC).", "r²SCAN+rVV10 relaxation of a slab in our DFT code, 3 runs (48 to 120 atoms): 38 to 618 s each on 16 vCPUs (Intel Xeon).", "r²SCAN+rVV10 single point of a slab in our DFT code, 3 runs (48 to 120 atoms): 34 to 838 s each on 16 vCPUs (Intel Xeon)."]}